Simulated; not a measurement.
{"material": "R-3m TlBiS₂(10-14) on F-43m TbNiSb(110)", "family": "junctions of semiconductors and insulators", "design": {"substrate": "TbNiSb", "film": "TlBiS2", "fit": 1}, "method": "One abrupt interface between two stoichiometric slabs in vacuum, at 0 K, with the film strained to the substrate. Indices are on the axes of each space group's standard setting. Each crystal was relaxed beforehand in r²SCAN+rVV10 in VASP. The learned potential PET-MAD ranked its faces and endings, and with D3 chose the arrangement, and but for magnetic metals and some other magnets set the film's thinning and inner displacements and each slab's far face, which DFT holds as they are. r²SCAN+rVV10 in our DFT code (PAW, 480 eV, dipole correction) relaxed up to 6 Å on each side of the interface, and the same atoms of each slab alone, for up to three pairs of endings. The values are those of the pair with the highest work of separation less the cost of its two cuts, which is the potential's less what the bare slabs gain in DFT. Band edges are those of the unstrained bulk crystals in HSE06, plus any spin–orbit shift, lined up by the atoms' potentials in each slab's middle, and followed to the interface along any field there. The spin–orbit shifts of TlBiS₂ are HSE06's own, on that build. They're how far the whole zone's edges move, against the mean potential, when the coupling is turned on. The spin–orbit shifts of TbNiSb are from r²SCAN in VASP.", "check_against_measurements": {"summary": "The valence offsets were compared with published measurements on 103 pairs, whatever face was measured, and the conduction offsets on 40, many of them derived from measured gaps. They were 0.91 and 0.93 eV off (root mean square). Half of the valence offsets were within 0.38 eV, but 19 missed by over 1 eV, and the worst by 3.9 eV. Sorted afterwards, those with a face that is said to be made neutral by a partly filled plane, or with a warning of a field, did no better than predicting no change, and those with a gap of over 6 eV were about 1.2 eV off. The work and the dipole are unchecked. About a fifth of the library was added after this comparison: most of its magnets, ordered alloys and semimetals, every crystal of over 24 atoms, and those with Pr, Nd or a noble gas.", "properties": {"valence offset": {"bar": "missed, with a mean error in a change of 0.92 eV, against a bar of 0.35 and 1.76 for predicting no change", "least_change_taken_as_resolved": "0.95 eV"}, "conduction offset": {"bar": "missed, with a mean error in a change of 0.70 eV, against a bar of 0.35 and 1.42 for predicting no change", "least_change_taken_as_resolved": "0.95 eV"}}}, "known_limit": "Where our DFT code holds a lanthanide's 4f shell in the core, it uses pslibrary's PAW files with an added f projector. That projector was set by agreement with VASP, so a repeat in VASP isn't wholly independent. Our DFT code often warns that a k-mesh, which is shifted off Γ, lacks the crystal's symmetry. For 107 bulk crystals with that warning, the HSE06 gaps were within 0.1 eV of VASP's. Its effect on the slabs is untested.", "warnings": ["The 4f electrons of Tb are held in the core, as for a trivalent atom, by pslibrary's PAW files with an added f projector that was set by agreement with VASP.", "Nothing tests how far the two crystals would react in time, or whether this interface could be grown. Other faces, endings or oxygen contents can give very different values."], "caution": "Some of these results are doubtful; see the notes after them.", "substrate": {"formula": "TbNiSb", "space_group": "F-43m", "lattice_lengths_A": [6.316, 6.316, 6.316], "face": "(110)", "cells_in_the_ending": 1, "outer_planes_before_relaxing": "TbNiSb, TbNiSb at 2.2 Å", "on_the_relaxed_bare_face": "each element's outermost atom lies at a depth of 0.0 Å for Sb, 0.1 Å for Tb and 0.3 Å for Ni", "hse06_gap_eV": 0.45, "r2scan_rvv10_gap_without_spin_orbit_coupling_eV": 0.43, "spin_orbit_coupling_included": true, "bare_ionisation_energy_eV": 3.85, "bare_electron_affinity_eV": 3.41}, "film": {"formula": "TlBiS2", "space_group": "R-3m", "lattice_lengths_A": [4.101, 4.101, 22.053], "face": "(10-14)", "cells_in_the_ending": 1, "outer_planes_before_relaxing": "TlBiS₂, TlBiS₂ at 3.1 Å", "on_the_relaxed_bare_face": "each element's outermost atom lies at a depth of 0.0 Å for Tl, 0.1 Å for S and 0.2 Å for Bi", "note": "The lattice lengths are the unstrained crystal's, and the bare levels the strained film's.", "hse06_gap_eV": 0.23, "r2scan_rvv10_gap_without_spin_orbit_coupling_eV": 0.58, "spin_orbit_coupling_included": true, "bare_ionisation_energy_eV": 4.63, "bare_electron_affinity_eV": 4.4}, "fit": "3 cells of TlBiS₂(10-14) on 4 of TbNiSb(110), with [20-2-1] along [1-10], in 112.8 Å² and 216 atoms; the film is strained by +2.7% and +2.1% in the plane and −0.5% along its normal", "values": {"valence_offset_eV": null, "conduction_offset_eV": null, "work_of_separation_J_per_m2": 1.47, "shortest_distance_across_A": 2.32, "interface_dipole_eV": null, "alignment": null}, "standard_errors": {"valence_offset_eV": null, "conduction_offset_eV": null, "interface_dipole_eV": null}, "definitions": {"valence_offset_eV": "The film's valence edge less the substrate's.", "conduction_offset_eV": "The film's conduction edge less the substrate's.", "work_of_separation_J_per_m2": "The energy to part the interface into two relaxed slabs, with the film still strained.", "shortest_distance_across_A": "The shortest distance between an atom of the substrate and one of the film.", "interface_dipole_eV": "How far joining raises the film's levels against the substrate's, from where a common vacuum level puts them.", "standard_errors": "Rough allowances for tied endings, a field in a slab, charge in r²SCAN's bands or a semimetal's gap on the k-mesh. They aren't statistical, and leave out the method's own error."}, "search": ["the learned potential PET-MAD, with D3's dispersion, relaxed 32 placings, and has a work of separation of 1.48 J/m² for this one", "TbNiSb ends, before relaxing and in one cell of its face, in TbNiSb, TbNiSb at 2.2 Å", "TlBiS₂ ends, before relaxing and in one cell of its face, in TlBiS₂, TlBiS₂ at 3.1 Å", "the potential has no spin, and was given Y in place of Tb"], "other_endings": [], "bonding": "shortest distance across 2.32 Å (S–Ni, the film's atom first); contacts within 1.17 times their covalent radii and 0.7 Å of both atoms' shortest: S–Ni 3.5 per nm² at 2.32–2.38 Å, Bi–Ni 0.9 per nm² at 2.61 Å, S–Tb 7.1 per nm² at 2.70–2.83 Å, Tl–Ni 0.9 per nm² at 2.98 Å, Bi–Sb 2.7 per nm² at 3.05–3.33 Å, Bi–Tb 0.9 per nm² at 3.21 Å, Tl–Tb 0.9 per nm² at 3.33 Å", "structure": {"cell_A": [[8.932, 0.0, 0.0], [0.0, 12.632, 0.0], [0.0, 0.0, 57.6]], "symbols": "Tb Ni Sb Tb Ni Sb Tb Ni Sb Tb Ni Sb Tb Ni Sb Tb Ni Sb Tb Ni Sb Tb Ni Sb Tb Ni Sb Tb Ni Sb Tb Ni Sb Tb Ni Sb Tb Ni Sb Tb Ni Sb Tb Ni Sb Tb Ni Sb Tb Ni Sb Tb Ni Sb Tb Ni Sb Tb Ni Sb Tb Ni Sb Tb Ni Sb Tb Ni Sb Tb Ni Sb Tb Ni Sb Tb Ni Sb Tb Ni Sb Tb Ni Sb Tb Ni Sb Tb Ni Sb Tb Ni Sb Tb Ni Sb Tb Ni Sb Tb Ni Sb Tb Ni Sb Tb Ni Sb Tb Ni Sb Tb Ni Sb Tb Ni Sb Tb Ni Sb S Tl Bi S S Tl Bi S S Tl Bi S S Tl Bi S S Tl Bi S S Tl Bi S S Tl Bi S S Tl Bi S S Tl Bi S S Tl Bi S S Tl Bi S S Tl Bi S S Tl Bi S S Tl Bi S S Tl Bi S S Tl Bi S S Tl Bi S S Tl Bi S S Tl Bi S S Tl Bi S S Tl Bi S S Tl Bi S S Tl Bi S S Tl Bi S", "substrate_atoms": 120, "positions_from_the_learned_potential_A": [[2.23, 3.2, 6.72], [8.93, 1.51, 6.91], [2.23, 0.06, 6.66], [0.0, 12.63, 8.97], [2.23, 4.71, 8.96], [8.93, 3.17, 8.94], [2.23, 3.16, 11.19], [0.0, 1.58, 11.19], [2.23, 0.0, 11.19], [0.0, 0.0, 13.42], [2.23, 4.74, 13.42], [0.0, 3.16, 13.42], [2.23, 3.16, 15.66], [0.0, 1.58, 15.66], [2.23, 0.0, 15.66], [0.0, 0.0, 17.89], [2.23, 4.74, 17.89], [0.0, 3.16, 17.89], [2.23, 3.16, 20.12], [0.0, 1.58, 20.12], [2.23, 0.0, 20.12], [0.0, 0.01, 22.35], [2.23, 4.74, 22.35], [8.93, 3.15, 22.36], [2.22, 3.15, 24.62], [0.0, 1.56, 24.6], [2.22, 12.63, 24.58], [0.01, 0.16, 26.98], [2.26, 4.75, 26.78], [8.93, 3.28, 26.86], [2.23, 9.52, 6.72], [8.93, 7.83, 6.91], [2.23, 6.38, 6.66], [0.0, 6.31, 8.97], [2.23, 11.03, 8.96], [8.93, 9.49, 8.94], [2.23, 9.47, 11.19], [0.0, 7.89, 11.19], [2.23, 6.32, 11.19], [0.0, 6.32, 13.42], [2.23, 11.05, 13.42], [0.0, 9.47, 13.42], [2.23, 9.47, 15.66], [0.0, 7.89, 15.66], [2.23, 6.32, 15.66], [0.0, 6.32, 17.89], [2.23, 11.05, 17.89], [0.0, 9.47, 17.89], [2.23, 9.47, 20.12], [0.0, 7.89, 20.12], [2.23, 6.32, 20.12], [0.0, 6.31, 22.35], [2.23, 11.07, 22.32], [8.93, 9.48, 22.32], [2.23, 9.46, 24.49], [0.0, 7.89, 24.57], [2.24, 6.31, 24.57], [0.03, 6.41, 26.89], [2.23, 11.04, 26.72], [0.05, 9.6, 26.69], [6.7, 3.2, 6.72], [4.46, 1.51, 6.91], [6.7, 0.06, 6.66], [4.47, 12.63, 8.97], [6.7, 4.71, 8.96], [4.46, 3.17, 8.94], [6.7, 3.16, 11.19], [4.47, 1.58, 11.19], [6.7, 0.0, 11.19], [4.47, 0.0, 13.42], [6.7, 4.74, 13.42], [4.47, 3.16, 13.42], [6.7, 3.16, 15.66], [4.47, 1.58, 15.66], [6.7, 0.0, 15.66], [4.47, 0.0, 17.89], [6.7, 4.74, 17.89], [4.47, 3.16, 17.89], [6.7, 3.16, 20.12], [4.47, 1.58, 20.12], [6.7, 0.0, 20.12], [4.47, 0.01, 22.36], [6.7, 4.74, 22.35], [4.47, 3.16, 22.37], [6.72, 3.17, 24.62], [4.47, 1.58, 24.61], [6.71, 0.01, 24.59], [4.46, 0.08, 26.86], [6.68, 4.8, 26.76], [4.47, 3.27, 26.84], [6.7, 9.52, 6.72], [4.46, 7.83, 6.91], [6.7, 6.38, 6.66], [4.47, 6.31, 8.97], [6.7, 11.03, 8.96], [4.46, 9.49, 8.94], [6.7, 9.47, 11.19], [4.47, 7.89, 11.19], [6.7, 6.32, 11.19], [4.47, 6.32, 13.42], [6.7, 11.05, 13.42], [4.47, 9.47, 13.42], [6.7, 9.47, 15.66], [4.47, 7.89, 15.66], [6.7, 6.32, 15.66], [4.47, 6.32, 17.89], [6.7, 11.05, 17.89], [4.47, 9.47, 17.89], [6.7, 9.47, 20.12], [4.47, 7.89, 20.12], [6.7, 6.32, 20.12], [4.47, 6.31, 22.34], [6.7, 11.07, 22.33], [4.47, 9.48, 22.31], [6.7, 9.46, 24.5], [4.47, 7.9, 24.55], [6.7, 6.32, 24.57], [4.44, 6.44, 26.87], [6.7, 10.97, 26.72], [4.41, 9.58, 26.7], [6.91, 1.15, 50.86], [4.18, 3.25, 50.94], [8.66, 3.26, 50.74], [1.89, 5.35, 50.68], [8.81, 3.25, 48.16], [6.3, 5.36, 47.92], [1.91, 5.36, 48.02], [3.79, 3.25, 47.83], [1.76, 1.15, 45.03], [8.17, 3.27, 44.9], [3.71, 3.26, 44.89], [5.65, 5.37, 44.75], [3.73, 3.25, 42.06], [1.2, 5.37, 41.93], [5.67, 5.37, 41.92], [7.61, 3.27, 41.78], [5.69, 1.15, 39.09], [3.16, 3.27, 38.96], [7.63, 3.26, 38.95], [0.64, 5.37, 38.81], [7.66, 3.25, 36.12], [5.13, 5.37, 35.99], [0.67, 5.37, 35.98], [2.61, 3.27, 35.84], [0.61, 1.21, 33.14], [7.06, 3.22, 33.18], [2.58, 3.15, 33.12], [4.53, 5.4, 32.9], [2.64, 3.31, 30.29], [0.05, 1.57, 30.07], [4.55, 1.59, 29.69], [6.36, 3.35, 30.24], [6.91, 5.36, 50.86], [4.18, 7.46, 50.94], [8.66, 7.47, 50.74], [1.89, 9.57, 50.68], [8.81, 7.46, 48.16], [6.3, 9.57, 47.92], [1.91, 9.57, 48.02], [3.79, 7.46, 47.83], [1.76, 5.36, 45.03], [8.17, 7.48, 44.9], [3.71, 7.47, 44.89], [5.65, 9.58, 44.75], [3.73, 7.46, 42.06], [1.2, 9.58, 41.93], [5.67, 9.58, 41.92], [7.61, 7.48, 41.78], [5.69, 5.36, 39.09], [3.16, 7.48, 38.96], [7.63, 7.47, 38.95], [0.64, 9.58, 38.81], [7.66, 7.46, 36.12], [5.13, 9.58, 35.99], [0.67, 9.58, 35.98], [2.61, 7.48, 35.84], [0.64, 5.33, 33.16], [7.25, 7.49, 32.98], [2.58, 7.64, 33.18], [4.45, 9.61, 32.85], [2.25, 6.39, 28.45], [0.11, 5.0, 30.16], [4.52, 5.17, 30.31], [6.69, 6.45, 28.44], [6.91, 9.57, 50.86], [4.18, 11.67, 50.94], [8.66, 11.68, 50.74], [1.89, 1.14, 50.68], [8.81, 11.67, 48.16], [6.3, 1.15, 47.92], [1.91, 1.15, 48.02], [3.79, 11.67, 47.83], [1.76, 9.57, 45.03], [8.17, 11.69, 44.9], [3.71, 11.68, 44.89], [5.65, 1.16, 44.75], [3.73, 11.67, 42.06], [1.2, 1.16, 41.93], [5.67, 1.15, 41.92], [7.61, 11.69, 41.78], [5.69, 9.57, 39.09], [3.16, 11.69, 38.96], [7.63, 11.68, 38.95], [0.64, 1.16, 38.81], [7.66, 11.67, 36.12], [5.13, 1.16, 35.99], [0.67, 1.15, 35.98], [2.61, 11.69, 35.84], [0.61, 9.53, 33.18], [7.13, 11.68, 32.94], [2.72, 11.67, 33.16], [4.49, 1.04, 32.89], [2.24, 12.46, 28.52], [2.26, 9.42, 29.3], [6.72, 9.3, 28.7], [6.71, 12.33, 28.57]], "relaxed_positions_A": [[2.23, 3.2, 6.72], [8.93, 1.51, 6.91], [2.23, 0.06, 6.66], [0.0, 12.63, 8.97], [2.23, 4.71, 8.96], [8.93, 3.17, 8.94], [2.23, 3.16, 11.19], [0.0, 1.58, 11.19], [2.23, 0.0, 11.19], [0.0, 0.0, 13.42], [2.23, 4.74, 13.42], [0.0, 3.16, 13.42], [2.23, 3.16, 15.66], [0.0, 1.58, 15.66], [2.23, 0.0, 15.66], [0.0, 0.0, 17.89], [2.23, 4.74, 17.89], [0.0, 3.16, 17.89], [2.23, 3.16, 20.12], [0.0, 1.58, 20.12], [2.23, 0.0, 20.12], [-0.0, 0.01, 22.36], [2.23, 4.73, 22.36], [8.93, 3.15, 22.36], [2.22, 3.14, 24.63], [-0.0, 1.54, 24.62], [2.22, 12.61, 24.6], [0.01, 0.15, 26.97], [2.26, 4.76, 26.76], [8.93, 3.28, 26.87], [2.23, 9.52, 6.72], [8.93, 7.83, 6.91], [2.23, 6.38, 6.66], [0.0, 6.31, 8.97], [2.23, 11.03, 8.96], [8.93, 9.49, 8.94], [2.23, 9.47, 11.19], [0.0, 7.89, 11.19], [2.23, 6.32, 11.19], [0.0, 6.32, 13.42], [2.23, 11.05, 13.42], [0.0, 9.47, 13.42], [2.23, 9.47, 15.66], [0.0, 7.89, 15.66], [2.23, 6.32, 15.66], [0.0, 6.32, 17.89], [2.23, 11.05, 17.89], [0.0, 9.47, 17.89], [2.23, 9.47, 20.12], [0.0, 7.89, 20.12], [2.23, 6.32, 20.12], [-0.0, 6.31, 22.35], [2.23, 11.07, 22.33], [8.93, 9.47, 22.32], [2.23, 9.45, 24.49], [0.0, 7.88, 24.57], [2.23, 6.3, 24.58], [0.02, 6.43, 26.9], [2.23, 11.02, 26.75], [0.06, 9.58, 26.71], [6.7, 3.2, 6.72], [4.46, 1.51, 6.91], [6.7, 0.06, 6.66], [4.47, 12.63, 8.97], [6.7, 4.71, 8.96], [4.46, 3.17, 8.94], [6.7, 3.16, 11.19], [4.47, 1.58, 11.19], [6.7, 0.0, 11.19], [4.47, 0.0, 13.42], [6.7, 4.74, 13.42], [4.47, 3.16, 13.42], [6.7, 3.16, 15.66], [4.47, 1.58, 15.66], [6.7, 0.0, 15.66], [4.47, 0.0, 17.89], [6.7, 4.74, 17.89], [4.47, 3.16, 17.89], [6.7, 3.16, 20.12], [4.47, 1.58, 20.12], [6.7, 0.0, 20.12], [4.46, 0.01, 22.37], [6.7, 4.73, 22.36], [4.47, 3.16, 22.37], [6.71, 3.15, 24.63], [4.47, 1.57, 24.64], [6.71, -0.01, 24.6], [4.45, 0.08, 26.88], [6.67, 4.8, 26.74], [4.47, 3.29, 26.84], [6.7, 9.52, 6.72], [4.46, 7.83, 6.91], [6.7, 6.38, 6.66], [4.47, 6.31, 8.97], [6.7, 11.03, 8.96], [4.46, 9.49, 8.94], [6.7, 9.47, 11.19], [4.47, 7.89, 11.19], [6.7, 6.32, 11.19], [4.47, 6.32, 13.42], [6.7, 11.05, 13.42], [4.47, 9.47, 13.42], [6.7, 9.47, 15.66], [4.47, 7.89, 15.66], [6.7, 6.32, 15.66], [4.47, 6.32, 17.89], [6.7, 11.05, 17.89], [4.47, 9.47, 17.89], [6.7, 9.47, 20.12], [4.47, 7.89, 20.12], [6.7, 6.32, 20.12], [4.47, 6.31, 22.35], [6.7, 11.06, 22.34], [4.47, 9.48, 22.32], [6.7, 9.45, 24.52], [4.46, 7.89, 24.55], [6.7, 6.31, 24.58], [4.44, 6.46, 26.88], [6.7, 10.96, 26.73], [4.4, 9.57, 26.7], [6.89, 1.12, 50.85], [4.16, 3.23, 50.94], [8.64, 3.24, 50.73], [1.87, 5.33, 50.68], [8.79, 3.23, 48.15], [6.28, 5.33, 47.91], [1.89, 5.34, 48.01], [3.77, 3.22, 47.82], [1.74, 1.12, 45.03], [8.15, 3.24, 44.89], [3.68, 3.23, 44.89], [5.63, 5.35, 44.75], [3.71, 3.22, 42.06], [1.18, 5.34, 41.92], [5.65, 5.34, 41.92], [7.59, 3.24, 41.78], [5.67, 1.12, 39.08], [3.14, 3.24, 38.95], [7.61, 3.23, 38.95], [0.62, 5.35, 38.81], [7.64, 3.22, 36.11], [5.11, 5.34, 35.98], [0.65, 5.34, 35.98], [2.59, 3.24, 35.84], [0.66, 1.14, 33.18], [7.04, 3.16, 33.1], [2.6, 3.13, 33.1], [4.55, 5.36, 32.98], [2.63, 3.34, 30.29], [-0.02, 1.72, 29.91], [4.58, 1.59, 29.7], [6.34, 3.44, 30.21], [6.89, 5.33, 50.85], [4.16, 7.44, 50.94], [8.64, 7.45, 50.73], [1.87, 9.54, 50.68], [8.79, 7.44, 48.15], [6.28, 9.54, 47.91], [1.89, 9.55, 48.01], [3.77, 7.44, 47.82], [1.74, 5.33, 45.03], [8.15, 7.45, 44.89], [3.68, 7.44, 44.89], [5.63, 9.56, 44.75], [3.71, 7.44, 42.06], [1.18, 9.56, 41.92], [5.65, 9.55, 41.92], [7.59, 7.45, 41.78], [5.67, 5.33, 39.08], [3.14, 7.45, 38.95], [7.61, 7.44, 38.95], [0.62, 9.56, 38.81], [7.64, 7.44, 36.11], [5.11, 9.56, 35.98], [0.65, 9.55, 35.98], [2.59, 7.45, 35.84], [0.66, 5.34, 33.2], [7.25, 7.45, 33.01], [2.63, 7.6, 33.14], [4.52, 9.59, 33.0], [2.25, 6.4, 28.46], [0.14, 5.15, 30.21], [4.45, 5.28, 30.3], [6.69, 6.45, 28.46], [6.89, 9.54, 50.85], [4.16, 11.65, 50.94], [8.64, 11.66, 50.73], [1.87, 1.12, 50.68], [8.79, 11.65, 48.15], [6.28, 1.12, 47.91], [1.89, 1.13, 48.01], [3.77, 11.65, 47.82], [1.74, 9.54, 45.03], [8.15, 11.66, 44.89], [3.68, 11.65, 44.89], [5.63, 1.14, 44.75], [3.71, 11.65, 42.06], [1.18, 1.13, 41.92], [5.65, 1.13, 41.92], [7.59, 11.66, 41.78], [5.67, 9.54, 39.08], [3.14, 11.66, 38.95], [7.61, 11.65, 38.95], [0.62, 1.14, 38.81], [7.64, 11.65, 36.11], [5.11, 1.13, 35.98], [0.65, 1.13, 35.98], [2.59, 11.66, 35.84], [0.62, 9.51, 33.2], [7.15, 11.67, 32.92], [2.73, 11.66, 33.16], [4.52, 1.04, 33.01], [2.24, 12.5, 28.53], [2.25, 9.45, 29.28], [6.71, 9.25, 28.7], [6.7, 12.36, 28.57]], "largest_force_eV_per_A": 0.047}, "notes_on_the_results": {"warnings": ["In the slab of TlBiS₂, the elements' potentials have shifted from the bulk's by amounts that differ by 0.25 eV, and their mean places its edges.", "Spin–orbit coupling may close or invert TlBiS₂'s gap, so its edges may be out by a few tenths of an eV.", "The joined cell has rearranged, moving an atom of Bi in TlBiS₂ by 2.5 Å, and another search could end elsewhere.", "The crystals have begun to react or mix, and the values include that. These atoms have lost at least half of their shortest bonds to their own crystal, and are bonded to the other: 2 S of TlBiS₂ (from Bi to Ni), 1 Tl of TlBiS₂ (from S to Ni) and 1 Bi of TlBiS₂ (from S to Ni).", "The comparison with measurements had no search of the whole zone, and took every spin–orbit shift from r²SCAN, so it doesn't test how the edges of TlBiS₂ are found here."], "why_null": "Values of valence_offset_eV, conduction_offset_eV, interface_dipole_eV and alignment that aren't known to be sound are left out."}, "run_times": ["structure search with the learned potential PET-MAD and D3 (216 atoms): 514 s on 16 vCPUs (AMD EPYC).", "r²SCAN+rVV10 potentials and edges of a bulk crystal in our DFT code, 2 runs (3 to 4 atoms): 6 to 7 s each on 16 vCPUs (AMD EPYC, Intel Xeon).", "HSE06 band edges of a bulk crystal in our DFT code (3 atoms): 18 s on 16 vCPUs (AMD EPYC).", "HSE06 band edges of a bulk crystal in our DFT code (4 atoms): 9 s on 16 vCPUs (Intel Xeon).", "r²SCAN+rVV10 relaxation of a slab in our DFT code, 3 runs (96 to 216 atoms): 172 to 1,193 s each on 16 vCPUs (AMD EPYC, Intel Xeon).", "r²SCAN+rVV10 single point of a slab in our DFT code (216 atoms): 533 s on 60 vCPUs (Intel Xeon).", "r²SCAN+rVV10 single point of a slab in our DFT code, 2 runs (96 to 120 atoms): 135 to 146 s each on 16 vCPUs (Intel Xeon).", "HSE06 band edges of TbNiSb, at listed points and over the zone, in our DFT code (3 atoms): 11 s on 16 vCPUs (AMD EPYC).", "HSE06 band edges of TlBiS₂, at listed points and over the zone, in our DFT code (4 atoms): 13 s on 16 vCPUs (AMD EPYC).", "HSE06 band edges of TlBiS₂ over the zone, without and with spin–orbit coupling, each started from r²SCAN, in our DFT code (4 atoms): 46 s on 16 vCPUs (Intel Xeon)."]}